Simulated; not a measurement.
{"formula": "Na3Al(SO4)3", "space_group": "R-3", "property": "orbital make-up of the electronic states", "method": {"name": "r²SCAN, with Löwdin's projections of the states", "program": "our DFT code", "known_error": "In our tests on 61 crystals, our DFT code and VASP agreed within 0.05 eV on a centre and 1 point on a share nine times in ten, but another choice of orbitals often changes a share by 10 to 60% of itself, and typically moves a centre by 0.1 eV, or by 0.3 for an early metal's d and 0.7 for a metal's p."}, "notes": ["Our DFT code projects the states on free atoms' orbitals, made orthogonal by Löwdin's method, and our own script averages over energy, so counts and shares are approximate.", "A shell's centre is the mean energy of the middle 80% of its filled states, over all its element's atoms, and its marks are the means around their 10% and 90% points. Its count includes its share of the bonds, so a formally empty shell has one too.", "What a shell has below the lowest energy that is counted, as in the 2s bands of N, O and F, is left out, so its count can be short.", "Energies are from the valence-band top, and states are counted down to −12 eV. A shell may have gaps between its marks, so its centre is a mean and needn't be a level. Weight in a distant band can pull a mark far out, and the centre too.", "The shares of the highest filled and the lowest empty state are means over any states that are degenerate with them. Those within 0.3 eV can differ, since a flatter band nearby can outweigh that state.", "The remaining notes are on the crystal's structure and ground state.", "The gap in r²SCAN is typically 20 to 30% too narrow, by our tests."], "caution": "Some of these results are doubtful; see the notes after them.", "structure": {"cell": {"a": 13.262, "c": 8.943}, "sites": [["Na", "18f", 0.0263, 0.44, 0.3234], ["Al", "3a", 0, 0, 0], ["Al", "3b", 0, 0, 0.5], ["S", "18f", 0.0231, 0.1816, 0.2418], ["O", "18f", 0.0151, 0.8886, 0.616], ["O", "18f", 0.0317, 0.746, 0.7572], ["O", "18f", 0.0321, 0.9012, 0.8854], ["O", "18f", 0.0876, 0.5697, 0.8942]], "relaxed_in": "r²SCAN", "starting_structure": "a guess, made by putting other elements into another crystal's structure, and relaxing or resizing it with learned potentials"}, "values": {"filled_shells": {"Al 3p": {"electrons_per_atom": 0.8, "centre_eV": -6.77, "lower_mark_eV": -9.4, "upper_mark_eV": -2.8}, "S 3p": {"electrons_per_atom": 1.2, "centre_eV": -6.09, "lower_mark_eV": -7.6, "upper_mark_eV": -3.5}, "O 2p": {"electrons_per_atom": 4.9, "centre_eV": -2.77, "lower_mark_eV": -7.0, "upper_mark_eV": -0.3}}, "shares_within_0.3_eV_of_the_valence_band_top_percent": {"O 2p": 99, "the rest": 1}, "shares_within_0.3_eV_of_the_conduction_band_bottom_percent": {"O 2p": 4, "the rest": 95}, "shares_of_the_highest_filled_state_percent": {"O 2p": 98, "the rest": 1}, "shares_of_the_lowest_empty_state_percent": {"O 2p": 2, "the rest": 97}}, "ground_state": {"method": "r²SCAN", "program": "our DFT code", "energy_above_hull_meV_per_atom": 0, "magnetic_order": "none"}, "notes_on_the_results": {"notes": ["The rest of the states lies in shells that aren't named, such as most elements' outer s, or in no orbital, as between the atoms. At the conduction-band bottom it is so large that the named shells are a poor description. Most metals' empty p shells aren't projected on, so their neighbours' counts and shares take in part of that weight."]}, "run_times": {"this_property": ["Our DFT code, r²SCAN single point with density of states (38 atoms, 4×4×4 k-mesh, 8×8×8 k-mesh for the density of states): 52 s on 16 vCPUs (Intel Xeon)."]}}